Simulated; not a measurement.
{"film": "amorphous In–Zn oxide (In:Zn = 2:1)", "defect": "one added O", "series": "Added O atoms in amorphous In–Zn oxide (In:Zn = 2:1), from site to site", "method": "Plane-wave PAW DFT in our DFT code, at the one k-point (¼, ¼, ¼) and at the film's own fixed lattice. r²SCAN found the structures, with the middle of a smooth cutoff at 330 eV in the searches and then at 540 eV. HSE06, DD-PBE0 and HISS are single points at those structures, at 510 eV. DD-PBE0 has 1/ε∞ = 0.246 of exact exchange, by the film's calculated ε∞, and HISS is a double range-separated hybrid. An even number of electrons was relaxed without spin, and then tested for a lower magnetic state in r²SCAN, but in the hybrids only at a peroxide's saddles with a narrow gap. \"HSE06, relaxed\" is no single point, but has each structure converged again in HSE06. At each charge DFT relaxed starting structures about the site. Where a first round of those gave a form of the wanted sort, with an even number of electrons, a learned potential proposed more. The lowest form of that sort was taken, which needn't be the lowest in the cell. Where hops were searched, it then settled, step by step, into any lower minimum that it reaches with its charge kept, either over less than 0.2 eV or, if that minimum is no hop away, by a way no higher than its lowest hop. The film wasn't annealed about it. At −2 the added O is an oxide ion like the rest, and is taken to be the one that is left over when all O are matched to the perfect film's sites by the least movement. At 0 two O are bonded, as a peroxide. The first starts lay within about 3.5 Å of the chosen O, and were followed wherever they relaxed to. The charge −1, which has one hole within 4.2 Å of the added O, was searched from their forms. A single hole counts as trapped if two atoms have at least 0.45 of its spin in r²SCAN, by Hirshfeld's moments. r²SCAN tends to spread a hole, and to distort the film too little about it. It may find none where a hybrid would, and the hybrids' single points may bind one too weakly. That, or a missed form, would make the correlation energy U too low. So a hole was also relaxed in HSE06 directly, with the metals pushed back from one O near the defect, and the spin set there. It began from r²SCAN's lowest minimum, or from the form with no hole, and r²SCAN's starts may include its result. In \"HSE06, relaxed\", levels and comparisons between sites take the lower of the two forms, unless that hole went over 4.2 Å away. Where it's over 0.1 eV the lower, those comparisons leave out the other methods' values that involve this charge, as a film's means always do. They leave out those values in every method where HSE06's hole didn't stay at the defect, and r²SCAN's lies over 0.2 eV above one that spread or went elsewhere. A hop moves the defect by over 1.5 Å, or changes which anions are bonded to each other. It keeps its charge all the way, and in r²SCAN has a barrier back of at least 0.15 eV. Ways on which the charge leaves for a band weren't aimed at, and don't count. An oxide ion often moves by pushing on the next, so any O within 3 Å of it may make that move. But where the spare's own place moves no more than 1.5 Å, it's called a rearrangement, and isn't ranked among the ion's hops. A peroxide's paths were searched without spin, so a lower one on which its two holes part would be missed. A hop's barrier is r²SCAN's highest saddle over the start, with no zero-point energy or correction for images. Where it has several, those within 0.1 eV of that one were tested too, and some lower ones, as where its prefactor is large. So was every saddle at which a peroxide's bond is over 1.6 Å long, or shared with a third O, as the hybrids raise those. Its rate adds the waiting time over any of them that lengthens the wait by a quarter or more in some method. An untested one may still be the slowest. A rate is along that one way, and counts no time in any minimum but the start. A hop's end may fall further. A single hop may be undone, so these aren't the activation energies of diffusion. Climbing-image nudged elastic bands (NEBs) ran towards the likeliest neighbouring minima. A saddle was sought at each hump, and any that converged was relaxed down both sides, until saddles, or NEBs with no hump, joined the two ends, or a few rounds had run. The lowest hops found are given, with each sort of end in turn. Rates are from harmonic transition-state theory with quantum modes and no thermal expansion, times Skodje and Truhlar's tunnelling factor for a parabolic barrier. A prefactor is one saddle's rate divided by exp(−barrier/kT), so it includes the zero-point energy, which the barrier leaves out. Every method's rate has r²SCAN's prefactor, in which any other mode within 15 cm⁻¹ of zero counts as 15. The modes are the whole cell's, at the lower cutoff. Structures and charges are r²SCAN's. A way that was still unjoined after a few rounds of NEBs was dropped, unless those put it under every joined hop, in which case more were run. In, Ga and Zn count as bonded to O, F or N within 2.65, 2.35 and 2.5 Å, and to Cl within 0.35 more. Two anions are bonded within 2.1 Å, or 2.3 with Cl. A metal's count of O leaves out an added O₂. Its bond to O is broken or made if it passes that length by 0.15 Å on both sides.", "film's_making": "The film is modelled by 8 cubic, periodic and stoichiometric cells of 168 atoms, with no surface and no hydrogen of their own. A learned potential cooled each from a melt, at 30 K/ps from 1,900 to 700 K, at no pressure. Most compositions were cooled more slowly, but those like this one then tend to crystallise. r²SCAN relaxed the cells to zero pressure, though a cube keeps a shear stress of about 1 GPa, and aged them: it put a vacancy (neutral, and +2) or a proton at each O, or a hydride beside each metal atom, relaxed, undid that and relaxed again, and kept any form that was over 0.04 eV lower with no O–O or metal–metal bond. A wider search can still find lower ones. A sputtered or ALD film isn't made so, and its structure may differ.", "known_errors": "At 14 sites of seven such defects in two compositions, r²SCAN's search was repeated with about twice the starts and paths. Two, of F and Cl in an O's place, found lower starts and hadn't ended. Of the others' 14 lowest barriers, eight stayed within 0.05 eV, and six fell, by 3 to 23%, so a lower hop is often missed. Converged again in cells four times as large, in r²SCAN at the lower cutoff, 13 barriers moved by 0.06 eV (root mean square; 4% of their mean), and one of them by about 20%. Another, which moves 26 atoms, didn't converge there. At the same structures, 94 r²SCAN barriers, none of them O₂'s, differed in VASP by 0.05 eV (root mean square; 4% of their mean), and the oxide ion's by 9%. Against the RPA at the same structures, 131 barriers of F, Cl, N₂ and the oxide ion differed by 8% in r²SCAN, 4% in HSE06, 5% in DD-PBE0 and 14% in HISS (root mean squares, over their mean of 1.3 eV). But 31 of a peroxide were on average 5% under the RPA's in r²SCAN, and 28% over it in HSE06, 33% in DD-PBE0 and 55% in HISS. These defects' prefactors weren't tested, and nor was the harmonic approximation.", "lab_check": "We know of no measured barrier or rate that is surely this defect's, so these values are unchecked.", "cell": {"atoms": "In48 Zn24 O96", "side_Å": 12.98, "film's_density_g/cm³": 6.48}, "site": "cell 5, site 141, an O that was chosen at random, apart from its cell's others", "charges": [{"charge": "−2", "start": {"it_is": "an oxide ion", "its_anions": [{"atom": "O", "its_metals_(and_how_many_O_each_has)": "In at 2.14 Å (6 O), In at 2.14 Å (6 O), In at 2.25 Å (5 O), In at 2.40 Å (6 O)", "Bader_charge_e": -1.3}]}, "other_charges'_lowest_forms,_with_electrons_at_the_conduction_edge": {"0": {"away_Å": 5.0, "over_this_start,_with_that_move_but_no_barrier_eV": {"r²SCAN": 1.42, "HSE06": 1.78, "DD-PBE0": 2.34, "HISS": 2.68, "HSE06, relaxed": 1.83}}, "−1": {"away_Å": 0.4, "over_this_start,_with_that_move_but_no_barrier_eV": {"HSE06, relaxed": 1.4}}}, "search": "43 relaxations at neighbouring places, 46 NEBs and 38 saddles, some of which may be the same", "hops": [{"hop": "the spare oxide ion moves on", "the_spare's_place_moves,_whichever_O_takes_it,_by_Å": 6.34, "saddles_on_the_way": 1, "film's_change": {"furthest_move": "O by 1.56 Å", "move_over_0.5_Å": "6 O and 3 In", "bonds_broken": "9 In–O and 2 Zn–O", "bonds_made": "8 In–O and 1 Zn–O"}, "saddle": {"its_unstable_mode_moves_most": "O", "moving_O's_metals": "In at 2.10 Å (6 O), In at 2.19 Å (6 O), In at 2.38 Å (6 O)", "atoms_within_3.5_Å_of_the_moving_O_xyz": "O 0.00 0.00 0.00; In 1.58 -0.43 1.31; In -1.24 1.81 -0.10; In -0.47 -0.15 -2.33; O -2.27 -0.31 -1.03; In -2.22 -0.83 1.29; In 0.57 -2.75 -0.36; O 2.38 -1.68 -0.56; O 0.45 -2.47 1.66; O -0.90 1.94 -2.14; O -2.12 1.23 1.81; O 0.68 0.54 3.04; O -0.46 -2.34 -2.09; O 2.95 1.11 0.85; O -0.07 3.10 1.18", "imaginary_wavenumber_cm⁻¹": 68}, "end": {"it_is": "an oxide ion", "its_anions": [{"atom": "O", "its_metals_(and_how_many_O_each_has)": "In at 2.06 Å (5 O), In at 2.14 Å (5 O), In at 2.20 Å (6 O)", "Bader_charge_e": -1.26}]}, "end_over_the_start_eV": {"r²SCAN": 0.76, "HSE06": 0.67, "DD-PBE0": 0.67, "HISS": 0.55, "HSE06, relaxed": 0.66}, "barrier_eV": {"r²SCAN": 0.92, "HSE06": 0.96, "DD-PBE0": 0.95, "HISS": 0.97, "HSE06, relaxed": 0.93}, "barrier's_range_across_methods": {"eV": 0.05, "percent_of_their_mean": 5}, "zero-point_change_eV": -0.01, "rates": {"100 °C": {"prefactor_THz": 100.0, "log10_of_the_rate_per_second": {"r²SCAN": 1.5, "HSE06": 1.0, "DD-PBE0": 1.1, "HISS": 0.8, "HSE06, relaxed": 1.4}, "range_in_decades": 0.7}, "250 °C": {"prefactor_THz": 110.0, "log10_of_the_rate_per_second": {"r²SCAN": 5.1, "HSE06": 4.8, "DD-PBE0": 4.8, "HISS": 4.7, "HSE06, relaxed": 5.0}, "range_in_decades": 0.5}, "400 °C": {"prefactor_THz": 110.0, "log10_of_the_rate_per_second": {"r²SCAN": 7.1, "HSE06": 6.9, "DD-PBE0": 6.9, "HISS": 6.8, "HSE06, relaxed": 7.1}, "range_in_decades": 0.4}}}, {"hop": "the spare oxide ion moves on", "the_spare's_place_moves,_whichever_O_takes_it,_by_Å": 3.96, "saddles_on_the_way": 3, "film's_change": {"furthest_move": "O by 1.91 Å", "move_over_0.5_Å": "4 O, 1 Zn and 1 In", "bonds_broken": "5 In–O and 1 Zn–O", "bonds_made": "3 In–O and 4 Zn–O"}, "saddle": {"its_unstable_mode_moves_most": "O", "moving_O's_metals": "In at 2.08 Å (6 O), In at 2.09 Å (5 O), In at 2.51 Å (6 O)", "atoms_within_3.5_Å_of_the_moving_O_xyz": "O 0.00 0.00 0.00; In -1.69 0.65 1.03; In -0.63 -1.68 -1.06; In -0.20 1.61 -1.92; O 1.18 -1.31 -2.08; O 1.70 2.08 -0.48; In 1.57 1.59 1.57; O -1.75 2.04 -0.58; O -2.38 -1.45 0.39; O -0.38 1.80 2.35; O 2.62 -0.19 1.87; In 1.31 -1.67 2.48; Zn 2.62 -1.89 -1.00", "imaginary_wavenumber_cm⁻¹": 114}, "end": {"it_is": "an oxide ion", "its_anions": [{"atom": "O", "its_metals_(and_how_many_O_each_has)": "Zn at 1.96 Å (5 O), In at 2.10 Å (6 O), In at 2.17 Å (6 O), In at 2.19 Å (5 O)", "Bader_charge_e": -1.3}]}, "end_over_the_start_eV": {"r²SCAN": 1.2, "HSE06": 1.32, "DD-PBE0": 1.32, "HISS": 1.55, "HSE06, relaxed": 1.3}, "barrier_eV": {"r²SCAN": 1.41, "HSE06": 1.58, "DD-PBE0": 1.58, "HISS": 1.89, "HSE06, relaxed": 1.52}, "barrier's_range_across_methods": {"eV": 0.48, "percent_of_their_mean": 30}, "zero-point_change_eV": -0.09, "other_saddles_that_slow_it": [{"over_r²SCAN's_highest_eV": {"r²SCAN": -0.08, "HSE06": -0.14, "DD-PBE0": -0.14, "HISS": -0.19}, "imaginary_wavenumber_cm⁻¹": 72, "zero-point_change_eV": -0.07, "prefactor_THz": {"100 °C": 310.0, "250 °C": 260.0, "400 °C": 240.0}}], "rates": {"100 °C": {"prefactor_THz": 2400.0, "log10_of_the_rate_per_second": {"r²SCAN": -3.8, "HSE06": -6.1, "DD-PBE0": -6.0, "HISS": -10.1, "HSE06, relaxed": -5.2}, "range_in_decades": 6.3}, "250 °C": {"prefactor_THz": 1800.0, "log10_of_the_rate_per_second": {"r²SCAN": 1.4, "HSE06": -0.1, "DD-PBE0": -0.1, "HISS": -3.0, "HSE06, relaxed": 0.5}, "range_in_decades": 4.4}, "400 °C": {"prefactor_THz": 1600.0, "log10_of_the_rate_per_second": {"r²SCAN": 4.3, "HSE06": 3.1, "DD-PBE0": 3.2, "HISS": 1.0, "HSE06, relaxed": 3.6}, "range_in_decades": 3.3}}, "notes": ["Its prefactor is unusually large, as the modes are much softer at the saddle. The harmonic rate may be too high.", "Its rates count the other saddle given too, while the barrier and the prefactor beside them are those of r²SCAN's highest alone. A height over it is from single points at both saddles, as the search left them, with spin tested only at a narrow gap. Relaxed HSE06 takes HSE06's."]}], "barriers_of_the_other_hops_that_were_found,_in_r²SCAN_at_the_lower_cutoff_eV": [1.74, 2.52], "notes": ["While its hops were searched, it settled 0.76 eV under the first search's lowest form, in r²SCAN, and they start from there."]}, {"charge": "0", "start": {"it_is": "a peroxide ion", "bonds": ["O–O at 1.483 Å"], "its_anions": [{"atom": "O", "its_metals_(and_how_many_O_each_has)": "In at 2.22 Å (5 O), In at 2.25 Å (6 O)", "Bader_charge_e": -0.75}, {"atom": "O", "its_metals_(and_how_many_O_each_has)": "In at 2.22 Å (6 O), In at 2.31 Å (5 O), Zn at 2.40 Å (5 O)", "Bader_charge_e": -0.7}]}, "other_charges'_lowest_forms,_with_electrons_at_the_conduction_edge": {"−1": {"away_Å": 5.3, "over_this_start,_with_that_move_but_no_barrier_eV": {"HSE06, relaxed": -0.43}}, "−2": {"away_Å": 5.0, "over_this_start,_with_that_move_but_no_barrier_eV": {"r²SCAN": -1.42, "HSE06": -1.78, "DD-PBE0": -2.34, "HISS": -2.68, "HSE06, relaxed": -1.83}}}, "search": "36 relaxations at neighbouring places, 13 NEBs and 14 saddles, some of which may be the same", "hops": [{"hop": "the O–O bond passes to another pair of O", "saddles_on_the_way": 1, "film's_change": {"furthest_move": "O by 1.64 Å", "move_over_0.5_Å": "5 O and 1 In", "bonds_broken": "3 In–O", "bonds_made": "2 In–O and 2 Zn–O"}, "saddle": {"its_unstable_mode_moves_most": "O", "bonds": ["O–O at 1.913 Å", "O–O at 1.985 Å"], "its_anions": [{"atom": "O", "its_metals_(and_how_many_O_each_has)": "Zn at 1.93 Å (5 O), Zn at 2.03 Å (5 O), In at 2.12 Å (6 O)", "Bader_charge_e": -1.0}, {"atom": "O", "its_metals_(and_how_many_O_each_has)": "In at 2.17 Å (4 O), In at 2.24 Å (6 O), Zn at 2.32 Å (5 O)", "Bader_charge_e": -0.74}, {"atom": "O", "its_metals_(and_how_many_O_each_has)": "In at 2.13 Å (5 O), In at 2.31 Å (5 O), In at 2.35 Å (6 O)", "Bader_charge_e": -1.05}], "moving_O's_metals": "In at 2.17 Å (4 O), In at 2.24 Å (6 O), Zn at 2.32 Å (5 O)", "atoms_within_3.5_Å_of_the_moving_O_xyz": "O 0.00 0.00 0.00; O 1.09 -0.42 -1.52; O -0.82 0.31 1.78; In -1.70 -0.95 -0.95; In 1.42 -0.39 1.68; Zn 1.49 1.49 -0.96; In -0.79 2.37 1.23; O 2.63 0.91 0.43; O 1.61 -2.36 0.77; O -0.88 -2.80 -0.54; O -1.35 0.04 -2.72; In 1.31 -2.52 -1.35; O -1.99 2.46 -0.53; O 0.79 3.12 -0.02; O -3.28 -0.24 0.13; In -0.28 -2.98 1.59; Zn 0.66 -0.38 -3.41", "imaginary_wavenumber_cm⁻¹": 273}, "end": {"it_is": "a peroxide ion", "bonds": ["O–O at 1.492 Å"], "its_anions": [{"atom": "O", "its_metals_(and_how_many_O_each_has)": "Zn at 1.98 Å (4 O), In at 2.17 Å (6 O), Zn at 2.24 Å (5 O)", "Bader_charge_e": -0.72}, {"atom": "O", "its_metals_(and_how_many_O_each_has)": "Zn at 2.14 Å (5 O), In at 2.14 Å (5 O), In at 2.36 Å (6 O)", "Bader_charge_e": -0.72}]}, "end_over_the_start_eV": {"r²SCAN": 0.87, "HSE06": 0.93, "DD-PBE0": 0.93, "HISS": 1.06, "HSE06, relaxed": 0.88}, "barrier_eV": {"r²SCAN": 1.32, "HSE06": 1.79, "DD-PBE0": 1.8, "HISS": 2.24, "HSE06, relaxed": 1.78}, "barrier's_range_across_methods": {"eV": 0.92, "percent_of_their_mean": 52}, "zero-point_change_eV": -0.08, "rates": {"100 °C": {"prefactor_THz": 4500.0, "log10_of_the_rate_per_second": {"r²SCAN": -2.1, "HSE06": -8.6, "DD-PBE0": -8.7, "HISS": -14.6, "HSE06, relaxed": -8.4}, "range_in_decades": 12.5}, "250 °C": {"prefactor_THz": 3400.0, "log10_of_the_rate_per_second": {"r²SCAN": 2.9, "HSE06": -1.7, "DD-PBE0": -1.8, "HISS": -6.0, "HSE06, relaxed": -1.6}, "range_in_decades": 8.9}, "400 °C": {"prefactor_THz": 3100.0, "log10_of_the_rate_per_second": {"r²SCAN": 5.6, "HSE06": 2.1, "DD-PBE0": 2.0, "HISS": -1.3, "HSE06, relaxed": 2.1}, "range_in_decades": 6.9}}, "notes": ["Its prefactor is unusually large, as the modes are much softer at the saddle. The harmonic rate may be too high."]}], "barriers_of_the_other_hops_that_were_found,_in_r²SCAN_at_the_lower_cutoff_eV": [1.42, 1.45, 1.45, 1.56, 1.79, 1.92, 2.56], "notes": ["In r²SCAN, HSE06, DD-PBE0, HISS and relaxed HSE06, another charge's lowest form lies under the top of every hop that was found, so it may sooner change its charge in a film that has free electrons. Doing so in place may take more."]}], "note_on_the_runs": "A run of rough relaxations has up to four, with the time of all and the steps of the longest.", "run_times": ["rough r²SCAN relaxations of a search, in our DFT code, 21 runs (169 atoms): 353 to 2,158 s each on 4 vCPUs (AMD EPYC, AMD EPYC 9755, Intel Xeon).", "rough r²SCAN bands, with their saddles and descents, in our DFT code, 59 runs (169 atoms): 227 to 3,431 s each on 4 vCPUs (AMD EPYC, AMD EPYC 9755, Intel Xeon).", "r²SCAN saddle search and single point, in our DFT code, 3 runs (169 atoms): 462 to 1,021 s each on 8 vCPUs (AMD EPYC, Intel Xeon).", "single points in HSE06, DD-PBE0, HISS, with the search for lower states, in our DFT code, 6 runs (169 atoms): 38 to 39 s each on one H100.", "HSE06 saddle search and single point, in our DFT code, 3 runs (169 atoms): 29 to 52 s each on one H100.", "r²SCAN relaxation and single point, in our DFT code, 3 runs (169 atoms): 234 to 558 s each on 8 vCPUs (AMD EPYC, AMD EPYC 9755, Intel Xeon).", "HSE06 relaxation and single point, in our DFT code, 3 runs (169 atoms): 21 to 23 s each on one H100.", "the whole cell's rough r²SCAN force constants, by finite differences, in our DFT code, 6 runs (169 atoms): 180 to 197 s each on one H100.", "single points in r²SCAN, HSE06, DD-PBE0, HISS, with the search for lower states, in our DFT code, 2 runs (169 atoms): 39 to 58 s each on one H100."]}